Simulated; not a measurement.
{"subject": "Diffusion of the Ru vacancy along the Σ3 (112)[1-10] symmetric tilt boundary of RuAl (CsCl type)", "series": ["Vacancies, alone or with a guest, diffusing along the Σ3 (112)[1-10] symmetric tilt boundary of RuAl (CsCl type), in which the moving element changes", "Diffusion of the Ru vacancy along grain boundaries of RuAl (CsCl type), in which the boundary changes"], "method": "Plane-wave PAW r²SCAN, at a cutoff of 450 eV, with no spin–orbit coupling, zero-point energy, tunnelling or entropy. The periodic cell has 176 sites and one defect, 9.9 Å from its images. Its size is fixed, as are the atoms at its second boundary, 13.5 Å away. The perfect crystal's cell has 128 sites, and meshes that are about as dense. A learned potential proposed the defect's forms and the hops between them, some of several atoms at once, within about 4.5 Å of the boundary. An optimiser of ours then relaxed on r²SCAN's forces the forms that might be lowest, and the forms and saddles of the lowest routes, aiming at 0.03 eV/Å, on 4 k-points and with a Gaussian smearing of 0.25 eV. Those runs had no spin. Each relaxed hop was traced from end to end, in steps that move no atom by more than about 1 Å, so a short one may have no points but its ends and its top. No frequencies were calculated. Each energy is a single point on 24 k-points, with a search for lower electronic states, extrapolated from a smearing of 0.15 eV. There the program solves a few k-points and interpolates to the rest, and the search's trials take a coarser mesh. The other methods are such single points on r²SCAN's deciding structures, on 24 k-points, scaled to their own volume of RuAl: PBEsol (360 eV, lengths × 0.9975) and RPBE (360 eV, lengths × 1.0131). Lengths, charges and moments are r²SCAN's. A route is a chain of hops that carries the defect on without end, at least partly along the named direction, and its migration barrier is its highest point over that defect's lowest form. Either element could hop into the vacancy, making antisites near it (up to three in the search's starts), so the defect is any such group that lacks one Ru atom, and it travels whole. Routes that need a second vacancy are left out. The clean boundary has the crystal's composition, and a strongly bound defect may mean that a real one doesn't. Each migration barrier counts from the lowest state in its own cell, so where the boundary binds the mover it can have a higher one than the crystal and still carry more.", "known_errors": "In random cases without a gap, a second search, twice as hard and on another potential, changed the easiest direction's value by 0.03 eV on average (2% of the mean value), and by over 0.1 eV in 4 of 32, and the other direction's by 0.02 eV on average (1% of the mean value), and by over 0.1 eV in 3 of 32. In tests, mostly of metals' grain boundaries, a new search in a cell of about twice the area changed the easiest direction's value by 0.15 eV on average (8% of the mean value), and by over 0.1 eV in 7 of 12, and the other direction's by 0.13 eV on average (6% of the mean value), and by over 0.1 eV in 3 of 11. One ordered boundary or interface at 0 K isn't a real one, which is more disordered and has many routes. ", "lab_check": "Too few measurements could be compared to pass or fail our migration barriers in conducting compounds. The mean error of r²SCAN was 1.56 eV for 3 loosely measured activation energies of guests in films of TiN (205% of their size, with all of ours too high). Such measurements disagree widely, and a film may have open gaps between its grains.", "clean_boundary": {"method": "r²SCAN", "crystal": "CsCl type", "sigma": 3, "disorientation_deg": 60.0, "energy_J_m2": 0.633, "excess_volume_A": 0.14, "work_of_separation_J_m2": 4.86, "roomiest_hole_radius_A": 1.87, "roomiest_hole_radius_in_the_bulk_A": 1.67, "repeat_in_coincidence_cells": 1, "found_by": "A search of 1,492 trials on interatomic potentials, ranked by the learned PET-MAD, varied the grains' slide, the boundary's number of atoms and its repeat, at the crystal's composition. r²SCAN relaxed the lowest candidates, and this is the lowest of those that ended soundly, or the simplest that ties with it."}, "in_the_perfect_crystal": [{"defect": "the Ru vacancy", "searched": {"PET-MAD": {"starts": 131, "forms": 74, "paths": 24}, "r²SCAN": {"forms": 8, "paths": 1}}, "forms": [{"form": "A", "emptiest_Ru_site_before_it_was_emptied": {"neighbours_A": {"Al": [2.58, 2.58, 2.58, 2.58, 2.58, 2.58, 2.58, 2.58], "Ru": [2.98, 2.98, 2.98, 2.98, 2.98, 2.98]}, "next_atom_beyond_those_A": 4.22, "Voronoi_volume_A3": 13.3}, "nearest_atom_to_that_site_now_A": 2.6, "over_the_lowest_form_eV": {"r²SCAN": 0.0}}, {"form": "B", "antisites": ["Al on Ru, 4.2 Å from the empty site", "Ru on Al, 2.6 Å from the empty site"], "element_of_the_empty_site": "Ru", "emptiest_Ru_site_before_it_was_emptied": {"neighbours_A": {"Al": [2.58, 2.58, 2.58, 2.58, 2.58, 2.58, 2.58, 2.58], "Ru": [2.98, 2.98, 2.98, 2.98, 2.98, 2.98]}, "next_atom_beyond_those_A": 4.22, "Voronoi_volume_A3": 13.3}, "nearest_atom_to_that_site_now_A": 2.35, "over_the_lowest_form_eV": {"r²SCAN": 1.75}}, {"form": "C", "antisites": ["Al on Ru, 3.0 Å from the empty site", "Ru on Al, 4.9 Å from the empty site"], "element_of_the_empty_site": "Ru", "emptiest_Ru_site_before_it_was_emptied": {"neighbours_A": {"Al": [2.58, 2.58, 2.58, 2.58, 2.58, 2.58, 2.58, 2.58], "Ru": [2.98, 2.98, 2.98, 2.98, 2.98, 2.98]}, "next_atom_beyond_those_A": 4.22, "Voronoi_volume_A3": 13.3}, "nearest_atom_to_that_site_now_A": 2.6, "over_the_lowest_form_eV": {"r²SCAN": 1.79}}, {"form": "D", "antisites": ["Al on Ru, 3.0 Å from the empty site", "Ru on Al, 2.6 Å from the empty site"], "element_of_the_empty_site": "Ru", "emptiest_Ru_site_before_it_was_emptied": {"neighbours_A": {"Al": [2.58, 2.58, 2.58, 2.58, 2.58, 2.58, 2.58, 2.58], "Ru": [2.98, 2.98, 2.98, 2.98, 2.98, 2.98]}, "next_atom_beyond_those_A": 4.22, "Voronoi_volume_A3": 13.3}, "nearest_atom_to_that_site_now_A": 2.43, "over_the_lowest_form_eV": {"r²SCAN": 1.82}}, {"form": "E", "antisites": ["Al on Ru, 3.0 Å from the empty site", "Ru on Al, 2.6 Å from the empty site"], "element_of_the_empty_site": "Ru", "emptiest_Ru_site_before_it_was_emptied": {"neighbours_A": {"Al": [2.58, 2.58, 2.58, 2.58, 2.58, 2.58, 2.58, 2.58], "Ru": [2.98, 2.98, 2.98, 2.98, 2.98, 2.98]}, "next_atom_beyond_those_A": 4.22, "Voronoi_volume_A3": 13.3}, "nearest_atom_to_that_site_now_A": 2.35, "over_the_lowest_form_eV": {"r²SCAN": 1.84}}, {"form": "F", "antisites": ["Al on Ru, 5.2 Å from the empty site", "Ru on Al, 4.9 Å from the empty site"], "element_of_the_empty_site": "Ru", "emptiest_Ru_site_before_it_was_emptied": {"neighbours_A": {"Al": [2.58, 2.58, 2.58, 2.58, 2.58, 2.58, 2.58, 2.58], "Ru": [2.98, 2.98, 2.98, 2.98, 2.98, 2.98]}, "next_atom_beyond_those_A": 4.22, "Voronoi_volume_A3": 13.3}, "nearest_atom_to_that_site_now_A": 2.41, "over_the_lowest_form_eV": {"r²SCAN": 1.91}}, {"form": "G", "antisites": ["Al on Ru, 5.2 Å from the empty site", "Ru on Al, 2.6 Å from the empty site"], "element_of_the_empty_site": "Ru", "emptiest_Ru_site_before_it_was_emptied": {"neighbours_A": {"Al": [2.58, 2.58, 2.58, 2.58, 2.58, 2.58, 2.58, 2.58], "Ru": [2.98, 2.98, 2.98, 2.98, 2.98, 2.98]}, "next_atom_beyond_those_A": 4.22, "Voronoi_volume_A3": 13.3}, "nearest_atom_to_that_site_now_A": 2.3, "over_the_lowest_form_eV": {"r²SCAN": 1.95}}, {"form": "H", "antisites": ["Al on Ru, 5.2 Å from the empty site", "Ru on Al, 2.6 Å from the empty site"], "element_of_the_empty_site": "Ru", "emptiest_Ru_site_before_it_was_emptied": {"neighbours_A": {"Al": [2.58, 2.58, 2.58, 2.58, 2.58, 2.58, 2.58, 2.58], "Ru": [2.98, 2.98, 2.98, 2.98, 2.98, 2.98]}, "next_atom_beyond_those_A": 4.22, "Voronoi_volume_A3": 13.3}, "nearest_atom_to_that_site_now_A": 2.32, "over_the_lowest_form_eV": {"r²SCAN": 2.03}}], "main_hops": [{"hop": 1, "between_forms": ["A", "A"], "atoms_that_move_A": [["Ru", 2.97]], "Ru_at_the_top": {"neighbours_A": {"Al": [2.38, 2.38, 2.38, 2.38]}, "next_atom_beyond_those_A": 3.29, "Voronoi_volume_A3": 17.7, "Bader_charge_e": -1.57}, "top_over_its_two_ends_eV": {"r²SCAN": [2.11, 2.11]}, "top_over_the_lowest_form_eV": {"r²SCAN": 2.11}}], "lowest_route_in_any_direction": {"hops_in_a_repeat": 1, "repeat_A": 2.98, "highest_hop": 1, "migration_barrier_eV": {"r²SCAN": 2.11, "PBEsol": 2.19, "RPBE": 1.96}}}], "at_the_boundary": [{"defect": "the Ru vacancy", "searched": {"PET-MAD": {"starts": 788, "forms": 254, "paths": 646}, "r²SCAN": {"forms": 8, "paths": 4, "further_tops_looked_at": 3}}, "forms": [{"form": "A", "emptiest_Ru_site_before_it_was_emptied": {"height_A": 1.26, "neighbours_A": {"Ru": [2.51, 2.94, 2.94, 2.97, 2.97, 3.0], "Al": [2.57, 2.61, 2.61, 2.61, 2.64, 2.64, 2.65]}, "next_atom_beyond_those_A": 3.66, "Voronoi_volume_A3": 13.6}, "nearest_atom_to_that_site_now_A": 2.42, "over_the_lowest_form_eV": {"r²SCAN": 0.0}}, {"form": "B", "emptiest_Ru_site_before_it_was_emptied": {"height_A": 3.74, "neighbours_A": {"Al": [2.53, 2.57, 2.57, 2.57, 2.57, 2.58, 2.58, 2.59], "Ru": [2.96, 2.96, 2.98, 3.0, 3.04, 3.04]}, "next_atom_beyond_those_A": 4.19, "Voronoi_volume_A3": 13.2}, "nearest_atom_to_that_site_now_A": 2.49, "over_the_lowest_form_eV": {"r²SCAN": 0.11}}, {"form": "C", "emptiest_Ru_site_before_it_was_emptied": {"height_A": 2.46, "neighbours_A": {"Al": [2.54, 2.54, 2.56, 2.58, 2.59, 2.6, 2.6, 2.62], "Ru": [2.97, 2.97, 2.99, 3.04, 3.04, 3.07]}, "next_atom_beyond_those_A": 4.13, "Voronoi_volume_A3": 13.3}, "nearest_atom_to_that_site_now_A": 2.47, "over_the_lowest_form_eV": {"r²SCAN": 0.3}}, {"form": "D", "antisites": ["Al on Ru, 2.5 Å from the empty site", "Ru on Al, 4.8 Å from the empty site"], "element_of_the_empty_site": "Ru", "emptiest_Ru_site_before_it_was_emptied": {"height_A": 1.26, "neighbours_A": {"Ru": [2.51, 2.94, 2.94, 2.97, 2.97, 3.0], "Al": [2.57, 2.61, 2.61, 2.61, 2.64, 2.64, 2.65]}, "next_atom_beyond_those_A": 3.66, "Voronoi_volume_A3": 13.6}, "nearest_atom_to_that_site_now_A": 2.43, "over_the_lowest_form_eV": {"r²SCAN": 0.42}}, {"form": "E", "antisites": ["Al on Ru, 5.2 Å from the empty site", "Ru on Al, 5.0 Å from the empty site"], "element_of_the_empty_site": "Ru", "emptiest_Ru_site_before_it_was_emptied": {"height_A": 3.74, "neighbours_A": {"Al": [2.53, 2.57, 2.57, 2.57, 2.57, 2.58, 2.58, 2.59], "Ru": [2.96, 2.96, 2.98, 3.0, 3.04, 3.04]}, "next_atom_beyond_those_A": 4.19, "Voronoi_volume_A3": 13.2}, "nearest_atom_to_that_site_now_A": 2.31, "over_the_lowest_form_eV": {"r²SCAN": 0.44}}, {"form": "F", "antisites": ["Al on Ru, 5.2 Å from the empty site", "Ru on Al, 5.1 Å from the empty site"], "element_of_the_empty_site": "Ru", "emptiest_Ru_site_before_it_was_emptied": {"height_A": 3.74, "neighbours_A": {"Al": [2.53, 2.57, 2.57, 2.57, 2.57, 2.58, 2.58, 2.59], "Ru": [2.96, 2.96, 2.98, 3.0, 3.04, 3.04]}, "next_atom_beyond_those_A": 4.19, "Voronoi_volume_A3": 13.2}, "nearest_atom_to_that_site_now_A": 2.28, "over_the_lowest_form_eV": {"r²SCAN": 0.47}}], "main_hops": [{"hop": 1, "between_forms": ["C", "A"], "atoms_that_move_A": [["Ru", 3.0]], "Ru_at_the_top": {"height_A": 1.84, "neighbours_A": {"Al": [2.39, 2.4, 2.41, 2.43]}, "next_atom_beyond_those_A": 3.26, "Voronoi_volume_A3": 17.5, "Bader_charge_e": -1.54, "moment_muB": 0.01}, "top_over_its_two_ends_eV": {"r²SCAN": [1.56, 1.85]}, "top_over_the_lowest_form_eV": {"r²SCAN": 1.85}}, {"hop": 2, "between_forms": ["B", "A"], "atoms_that_move_A": [["Ru", 2.97]], "Ru_at_the_top": {"height_A": 2.54, "neighbours_A": {"Al": [2.38, 2.38, 2.38, 2.4]}, "next_atom_beyond_those_A": 3.27, "Voronoi_volume_A3": 17.7, "moment_muB": -0.0}, "top_over_its_two_ends_eV": {"r²SCAN": [1.84, 1.95]}, "top_over_the_lowest_form_eV": {"r²SCAN": 1.95}}, {"hop": 3, "between_forms": ["B", "C"], "atoms_that_move_A": [["Ru", 3.04]], "Ru_at_the_top": {"height_A": 3.12, "neighbours_A": {"Al": [2.37, 2.38, 2.39, 2.39]}, "next_atom_beyond_those_A": 3.23, "Voronoi_volume_A3": 17.6, "Bader_charge_e": -1.54}, "top_over_its_two_ends_eV": {"r²SCAN": [2.39, 2.2]}, "top_over_the_lowest_form_eV": {"r²SCAN": 2.5}}], "lowest_route_along_[1-10]": {"hops_in_a_repeat": 2, "repeat_A": {"[1-10]": 4.22, "[11-1]": 0.0}, "highest_hop": 1, "migration_barrier_eV": {"r²SCAN": 1.85, "PBEsol": 1.92, "RPBE": 1.72}}, "lowest_route_along_[11-1]": {"hops_in_a_repeat": 3, "repeat_A": {"[1-10]": 4.22, "[11-1]": 5.17}, "highest_hop": 3, "migration_barrier_eV": {"r²SCAN": 2.5, "PBEsol": 2.55, "RPBE": 2.31}}}], "result": {"in the perfect crystal": {"migration_barrier_eV": {"r²SCAN": 2.11, "PBEsol": 2.19, "RPBE": 1.96}}, "along [1-10]": {"migration_barrier_eV": {"r²SCAN": 1.85, "PBEsol": 1.92, "RPBE": 1.72}}, "along [11-1]": {"migration_barrier_eV": {"r²SCAN": 2.5, "PBEsol": 2.55, "RPBE": 2.31}}, "segregation_energy_eV_negative_if_bound": {"r²SCAN": -0.17, "PBEsol": -0.19, "RPBE": -0.17}, "easiest_top_over_the_lowest_state_in_the_perfect_crystal_eV": {"r²SCAN": 1.68, "PBEsol": 1.74, "RPBE": 1.55}, "easiest_direction_less_the_perfect_crystal_eV": {"r²SCAN": -0.25, "PBEsol": -0.27, "RPBE": -0.24}, "agreement": "The methods agree on the sign. In r²SCAN, PBEsol and RPBE the migration barrier is lower along the boundary. They span 0.03 eV, or 11% of the largest.", "with_the_segregation_energy_counted": {"about": "That difference plus the segregation energy is the change in the activation energy of the flux that this defect carries, while it's dilute and in equilibrium with the perfect crystal. A strongly bound one soon fills its sites, and then gains less. Another defect may carry more.", "easiest_direction_less_the_perfect_crystal_eV": {"r²SCAN": -0.42, "PBEsol": -0.46, "RPBE": -0.41}, "agreement": "The methods agree on the sign. In r²SCAN, PBEsol and RPBE that flux has a lower activation energy along the boundary. They span 0.05 eV, or 11% of the largest."}, "log10_rates": {"about": "The common logarithm of (kT/h) exp(−E/kT), per second, with that migration barrier as E. The prefactor is assumed, and entropies and correlation are left out, so it may be off by a few powers of ten. It's for a defect that is already there.", "at_100_C": {"easiest direction": {"r²SCAN": -12.1, "PBEsol": -13.0, "RPBE": -10.3, "spread": 2.7}, "perfect crystal": {"r²SCAN": -15.6, "PBEsol": -16.7, "RPBE": -13.6, "spread": 3.1}}, "at_400_C": {"easiest direction": {"r²SCAN": -0.7, "PBEsol": -1.2, "RPBE": 0.3, "spread": 1.5}, "perfect crystal": {"r²SCAN": -2.7, "PBEsol": -3.2, "RPBE": -1.5, "spread": 1.7}}}}, "structures": {"of": "the Ru vacancy, at the boundary, relaxed in r²SCAN", "cell_A": [[8.4373, 5.1668, 0.0], [-8.4373, 5.1668, 0.0], [0.0, 0.0, 27.0687]], "boundary_at_z_A": 13.53, "symbols": "Al Al Al Al Al Al Al Al Al Al Al Al Ru Ru Ru Ru Ru Ru Ru Ru Ru Ru Ru Ru Al Al Al Al Al Al Al Al Al Al Al Al Al Al Al Al Al Al Al Al Al Al Al Al Al Al Al Al Al Al Al Al Al Al Al Al Al Al Al Al Al Al Al Al Al Al Al Al Al Al Al Al Al Al Al Al Al Al Al Al Al Al Al Al Al Al Al Al Al Al Al Al Al Al Al Al Ru Ru Ru Ru Ru Ru Ru Ru Ru Ru Ru Ru Ru Ru Ru Ru Ru Ru Ru Ru Ru Ru Ru Ru Ru Ru Ru Ru Ru Ru Ru Ru Ru Ru Ru Ru Ru Ru Ru Ru Ru Ru Ru Ru Ru Ru Ru Ru Ru Ru Ru Ru Ru Ru Ru Ru Ru Ru Ru Ru Ru Ru Ru Ru Ru Ru Ru Ru Ru Ru Ru Ru Ru Ru Ru", "lowest_form_A": [[-3.16, 6.12, 0.0], [-1.06, 7.74, 1.36], [-1.06, 7.74, 25.71], [1.06, 0.95, 0.0], [3.16, 2.57, 1.36], [3.16, 2.57, 25.71], [1.06, 6.12, 0.0], [3.16, 7.74, 1.36], [3.16, 7.74, 25.71], [5.27, 6.12, 0.0], [7.38, 7.74, 1.36], [7.38, 7.74, 25.71], [-3.16, 8.68, 0.0], [-1.06, 10.3, 1.26], [-1.06, 10.3, 25.81], [1.06, 3.52, 0.0], [3.16, 5.14, 1.26], [3.16, 5.14, 25.81], [1.06, 8.68, 0.0], [3.16, 10.3, 1.26], [3.16, 10.3, 25.81], [5.27, 8.68, 0.0], [7.38, 10.3, 1.26], [7.38, 10.3, 25.81], [-3.16, 9.43, 2.52], [-1.06, 6.04, 3.75], [-3.16, 7.73, 4.92], [-1.06, 9.48, 6.18], [-3.16, 5.99, 7.36], [-1.05, 7.76, 8.62], [-3.16, 9.45, 9.79], [-1.05, 6.06, 11.02], [-3.16, 7.63, 12.2], [-1.05, 9.4, 13.54], [-3.16, 7.83, 14.88], [-1.06, 6.07, 16.05], [-3.16, 9.48, 17.27], [-1.06, 7.78, 18.45], [-3.16, 6.03, 19.69], [-1.06, 9.5, 20.89], [-3.16, 7.74, 22.14], [-1.06, 6.04, 23.32], [-3.16, 9.44, 24.55], [1.05, 4.26, 2.52], [3.16, 0.87, 3.75], [1.05, 2.56, 4.93], [3.16, 4.31, 6.18], [1.06, 0.84, 7.37], [3.16, 2.59, 8.62], [1.07, 4.29, 9.8], [3.16, 0.89, 11.02], [1.05, 2.6, 12.17], [3.16, 4.24, 13.54], [1.06, 2.6, 14.89], [3.17, 0.9, 16.05], [1.06, 4.31, 17.28], [3.17, 2.61, 18.45], [1.06, 0.85, 19.7], [3.16, 4.33, 20.89], [1.05, 2.57, 22.15], [3.16, 0.88, 23.32], [1.05, 4.27, 24.55], [1.05, 9.43, 2.52], [3.16, 6.04, 3.75], [1.05, 7.73, 4.92], [3.16, 9.48, 6.18], [1.05, 6.0, 7.37], [3.17, 7.76, 8.62], [1.04, 9.46, 9.8], [3.17, 6.04, 11.03], [1.06, 7.76, 12.17], [3.17, 9.4, 13.54], [1.05, 7.77, 14.89], [3.16, 6.08, 16.05], [1.06, 9.48, 17.28], [3.16, 7.78, 18.45], [1.05, 6.02, 19.7], [3.16, 9.49, 20.9], [1.06, 7.74, 22.15], [3.16, 6.05, 23.32], [1.05, 9.44, 24.55], [5.27, 9.43, 2.52], [7.38, 6.04, 3.75], [5.27, 7.73, 4.92], [7.38, 9.48, 6.18], [5.27, 6.0, 7.38], [7.37, 7.76, 8.62], [5.27, 9.44, 9.8], [7.38, 6.04, 11.03], [5.27, 7.72, 12.18], [7.37, 9.4, 13.54], [5.27, 7.83, 14.89], [7.38, 6.08, 16.05], [5.27, 9.5, 17.19], [7.38, 7.78, 18.45], [5.27, 6.02, 19.7], [7.38, 9.49, 20.9], [5.27, 7.75, 22.14], [7.38, 6.04, 23.32], [5.27, 9.44, 24.55], [-3.16, 6.84, 2.46], [-1.05, 8.61, 3.74], [-3.16, 10.32, 4.94], [-1.06, 6.9, 6.17], [-3.16, 8.59, 7.37], [-1.06, 5.17, 8.63], [-3.16, 6.86, 9.8], [-1.07, 8.62, 11.1], [-1.03, 6.82, 13.55], [-3.17, 5.29, 14.69], [-1.05, 8.67, 15.99], [-3.17, 6.9, 17.25], [-1.06, 5.18, 18.46], [-3.17, 8.61, 19.69], [-1.06, 6.91, 20.9], [-3.17, 10.33, 22.13], [-1.06, 8.62, 23.33], [-3.17, 6.85, 24.61], [1.05, 1.68, 2.46], [3.16, 3.44, 3.74], [1.05, 5.15, 4.94], [3.16, 1.73, 6.17], [1.05, 3.42, 7.37], [3.17, 0.0, 8.63], [1.05, 1.71, 9.8], [3.18, 3.46, 11.1], [1.07, 0.03, 12.28], [3.14, 1.65, 13.55], [1.05, 0.04, 14.8], [3.16, 3.5, 15.99], [1.06, 1.73, 17.27], [3.17, 0.02, 18.46], [1.05, 3.44, 19.7], [3.16, 1.74, 20.9], [1.05, 5.16, 22.13], [3.16, 3.46, 23.33], [1.05, 1.68, 24.61], [1.05, 6.84, 2.46], [3.16, 8.61, 3.74], [1.05, 10.32, 4.94], [3.16, 6.9, 6.17], [1.06, 8.59, 7.37], [3.16, 5.16, 8.61], [1.06, 6.88, 9.8], [3.16, 8.64, 11.09], [1.04, 5.2, 12.28], [3.17, 6.84, 13.53], [1.06, 5.21, 14.8], [3.15, 8.66, 15.98], [1.05, 6.9, 17.27], [3.16, 5.19, 18.46], [1.05, 8.6, 19.7], [3.16, 6.91, 20.89], [1.05, 10.33, 22.13], [3.16, 8.62, 23.33], [1.05, 6.85, 24.61], [5.27, 6.84, 2.46], [7.38, 8.61, 3.74], [5.27, 10.32, 4.93], [7.38, 6.9, 6.17], [5.27, 8.59, 7.37], [7.38, 5.16, 8.61], [5.27, 6.88, 9.82], [7.38, 8.64, 11.09], [5.27, 5.14, 12.27], [7.38, 6.84, 13.53], [5.27, 5.25, 14.78], [7.4, 8.66, 15.98], [5.27, 6.91, 17.26], [7.38, 5.19, 18.46], [5.27, 8.62, 19.68], [7.38, 6.91, 20.89], [5.27, 10.34, 22.13], [7.38, 8.62, 23.33], [5.27, 6.85, 24.61]], "top_of_the_easiest_route_A": [[-3.16, 6.12, 0.0], [-1.06, 7.74, 1.36], [-1.06, 7.74, 25.71], [1.06, 0.95, 0.0], [3.16, 2.57, 1.36], [3.16, 2.57, 25.71], [1.06, 6.12, 0.0], [3.16, 7.74, 1.36], [3.16, 7.74, 25.71], [5.27, 6.12, 0.0], [7.38, 7.74, 1.36], [7.38, 7.74, 25.71], [-3.16, 8.68, 0.0], [-1.06, 10.3, 1.26], [-1.06, 10.3, 25.81], [1.06, 3.52, 0.0], [3.16, 5.14, 1.26], [3.16, 5.14, 25.81], [1.06, 8.68, 0.0], [3.16, 10.3, 1.26], [3.16, 10.3, 25.81], [5.27, 8.68, 0.0], [7.38, 10.3, 1.26], [7.38, 10.3, 25.81], [-3.17, 9.43, 2.52], [-1.05, 6.04, 3.74], [-3.16, 7.73, 4.94], [-1.07, 9.49, 6.19], [-3.13, 6.01, 7.32], [-1.02, 7.78, 8.61], [-3.17, 9.48, 9.83], [-1.04, 6.13, 11.04], [-3.02, 7.85, 12.12], [-1.22, 9.41, 13.78], [-3.16, 7.77, 14.9], [-1.06, 6.05, 16.03], [-3.18, 9.46, 17.32], [-1.07, 7.76, 18.5], [-3.16, 6.02, 19.7], [-1.06, 9.49, 20.9], [-3.17, 7.74, 22.15], [-1.06, 6.04, 23.33], [-3.17, 9.44, 24.55], [1.05, 4.26, 2.52], [3.16, 0.87, 3.74], [1.05, 2.56, 4.92], [3.17, 4.31, 6.19], [1.06, 0.84, 7.35], [3.13, 2.61, 8.62], [1.07, 4.26, 9.75], [3.14, 0.84, 11.01], [1.05, 2.25, 12.22], [3.22, 4.22, 13.54], [1.06, 2.66, 14.87], [3.12, 0.9, 16.05], [1.05, 4.32, 17.25], [3.16, 2.6, 18.45], [1.06, 0.87, 19.69], [3.15, 4.33, 20.91], [1.05, 2.58, 22.14], [3.16, 0.88, 23.32], [1.05, 4.27, 24.55], [1.05, 9.43, 2.51], [3.16, 6.03, 3.74], [1.06, 7.72, 4.9], [3.17, 9.48, 6.15], [1.05, 6.0, 7.39], [3.14, 7.77, 8.58], [1.17, 9.45, 9.61], [3.18, 5.99, 11.05], [1.18, 7.45, 12.3], [3.1, 9.39, 13.49], [1.05, 7.84, 14.92], [3.14, 6.09, 16.09], [1.07, 9.52, 17.19], [3.16, 7.77, 18.45], [1.05, 6.03, 19.71], [3.16, 9.49, 20.9], [1.05, 7.75, 22.14], [3.16, 6.04, 23.32], [1.05, 9.44, 24.55], [5.28, 9.43, 2.51], [7.38, 6.04, 3.75], [5.27, 7.73, 4.92], [7.38, 9.49, 6.18], [5.28, 6.0, 7.37], [7.36, 7.79, 8.61], [5.27, 9.46, 9.82], [7.24, 6.27, 10.96], [5.25, 7.83, 12.16], [7.34, 9.41, 13.58], [5.3, 7.77, 14.89], [7.39, 6.06, 16.05], [5.28, 9.47, 17.29], [7.38, 7.77, 18.46], [5.27, 6.02, 19.7], [7.38, 9.49, 20.9], [5.27, 7.74, 22.15], [7.38, 6.04, 23.32], [5.27, 9.44, 24.55], [-3.17, 6.84, 2.46], [-1.06, 8.62, 3.74], [-3.17, 10.32, 4.94], [-1.04, 6.9, 6.16], [-3.16, 8.59, 7.41], [-1.07, 5.2, 8.64], [-3.17, 6.88, 9.77], [-3.17, 5.28, 12.28], [-1.05, 6.88, 13.54], [-3.2, 5.21, 14.8], [-1.07, 8.63, 16.08], [-3.17, 6.88, 17.27], [-1.05, 5.18, 18.46], [-3.18, 8.6, 19.72], [-1.06, 6.9, 20.91], [-3.17, 10.33, 22.14], [-1.06, 8.62, 23.33], [-3.17, 6.85, 24.62], [1.05, 1.68, 2.46], [3.16, 3.45, 3.74], [1.06, 5.15, 4.94], [3.16, 1.73, 6.16], [1.05, 3.42, 7.37], [3.21, 0.02, 8.58], [1.01, 1.66, 9.81], [3.16, 3.41, 11.11], [-0.03, -0.86, 11.7], [3.24, 1.66, 13.54], [1.02, 0.12, 14.63], [3.16, 3.49, 16.0], [1.04, 1.74, 17.25], [3.16, 0.01, 18.46], [1.05, 3.44, 19.69], [3.16, 1.74, 20.9], [1.05, 5.17, 22.14], [3.16, 3.45, 23.33], [1.05, 1.68, 24.61], [1.05, 6.84, 2.45], [3.17, 8.61, 3.73], [1.05, 10.32, 4.92], [3.17, 6.89, 6.16], [1.05, 8.58, 7.32], [3.16, 5.17, 8.61], [1.06, 6.9, 9.85], [3.1, 8.62, 11.08], [1.05, 4.99, 12.25], [3.24, 6.8, 13.56], [1.07, 5.25, 14.76], [3.19, 8.67, 15.97], [1.04, 6.91, 17.28], [3.15, 5.18, 18.48], [1.05, 8.62, 19.68], [3.16, 6.91, 20.9], [1.05, 10.34, 22.13], [3.16, 8.62, 23.33], [1.05, 6.85, 24.61], [5.27, 6.84, 2.46], [7.38, 8.61, 3.74], [5.28, 10.32, 4.92], [7.38, 6.9, 6.18], [5.27, 8.6, 7.36], [7.4, 5.18, 8.65], [5.21, 6.91, 9.78], [7.41, 8.72, 11.11], [5.32, 5.22, 12.27], [7.34, 6.79, 13.52], [5.22, 5.21, 14.9], [7.38, 8.65, 15.99], [5.28, 6.9, 17.28], [7.39, 5.18, 18.47], [5.27, 8.6, 19.71], [7.38, 6.91, 20.9], [5.27, 10.33, 22.14], [7.38, 8.62, 23.33], [5.27, 6.85, 24.62]]}, "run_times": ["search for forms and paths on the learned potential PET-MAD (175 atoms): 6,116 s on 16 vCPUs (AMD EPYC).", "r²SCAN relaxations of forms, paths and saddles in the DFT code, 16 runs (127 to 175 atoms): 142 to 2,186 s each on 8 vCPUs (AMD EPYC, Intel Xeon).", "search for forms and paths on the learned potential PET-MAD, 6 runs (127 to 175 atoms): 3 to 650 s each on 8 vCPUs (AMD EPYC, Intel Xeon).", "r²SCAN single point, with a search for lower electronic states, in the DFT code, 20 runs (127 to 176 atoms): 28 to 146 s each on one H200.", "PBEsol stresses of the perfect crystal, for its lattice, in the DFT code (2 atoms): 5 s on 16 vCPUs (AMD EPYC).", "PBEsol single point, with a search for lower electronic states, in the DFT code, 6 runs (127 to 175 atoms): 17 to 25 s each on one H200.", "RPBE stresses of the perfect crystal, for its lattice, in the DFT code (2 atoms): 5 s on 16 vCPUs (AMD EPYC).", "RPBE single point, with a search for lower electronic states, in the DFT code, 7 runs (127 to 176 atoms): 17 to 33 s each on one H200.", "PBEsol single point, with a search for lower electronic states, in the DFT code (176 atoms): 19 s on one H100."]}